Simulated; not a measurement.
{"material": "P4/mmm MnIr(110) on F-43m CuBr(110)", "family": "metals on semiconductors and insulators", "design": {"substrate": "CuBr", "film": "MnIr", "fit": 1}, "method": "One abrupt interface between two stoichiometric slabs in vacuum, at 0 K, with the film strained to the substrate. Indices are on the axes of each space group's standard setting. Each crystal was relaxed beforehand in r²SCAN+rVV10 in VASP. The learned potential PET-MAD ranked its faces and endings, and with D3 chose the arrangement, and but for magnetic metals and some other magnets set the film's thinning and inner displacements and each slab's far face, which DFT holds as they are. r²SCAN+rVV10 in our DFT code (PAW, 480 eV, dipole correction) relaxed up to 6 Å on each side of the interface, and the same atoms of each slab alone, for up to three pairs of endings. The values are those of the pair with the highest work of separation less the cost of its two cuts, which is the potential's less what the bare slabs gain in DFT. Band edges are those of the unstrained bulk crystals in HSE06, plus any spin–orbit shift from r²SCAN in VASP, lined up by the atoms' potentials in each slab's middle, and followed to the interface along any field there.", "check_against_measurements": {"summary": "The barriers were compared with published measurements on 249 pairs, whatever face was measured and with a pair's two barriers related by its measured gap, and were 0.45 eV off for electrons and 0.53 for holes (root mean square), with the largest misses on wide gaps. Their differences between two substrates under one metal beat predicting none, though for electrons only narrowly without the gaps of over 5 eV, but those between two metals on one substrate didn't: they were 0.44 eV off against 0.38, though 70% of those measured at 0.2 eV or more had the right sign. The works were compared with those of 62 pairs, mostly from liquid drops on ceramics or glass and then raised by 28% (the median by which the solid metals' calculated surface energies exceed their liquids' measured surface tensions), and were 0.76 J/m² too high on average, most of all on nitrides, SiC and diamond, and their differences were worse than predicting none (1.04 against 0.54 J/m²). The dipole is unchecked. Where two metals' barriers were calculated to differ by 0.65 eV or more, the measured difference was typically a third of that, so a ranking of metals is the calculation's, and may not hold in real contacts. The 25 electron barriers that were calculated at 0.6 eV or less, with 1.5 eV or more for holes, were 0.5 eV too low on average. About a fifth of the library was added after this comparison: most of its magnets, ordered alloys and semimetals, every crystal of over 24 atoms, and those with Pr, Nd or a noble gas. Eleven electron barriers with those metals, seven of them Cr's, were then 0.77 eV off, or 0.43 without Cr on BN, which was 2.2 eV too low. Three more were stopped unfinished.", "properties": {"electron barrier": {"bar": "missed, with an error in a change of substrate of 0.63 eV, against a bar of 0.40 and 1.31 for predicting no change", "least_change_taken_as_resolved": "0.65 eV"}, "hole barrier": {"bar": "missed, with an error in a change of substrate of 0.80 eV, against a bar of 0.40 and 1.71 for predicting no change", "least_change_taken_as_resolved": "0.8 eV"}}, "failed": {"a barrier's change between two metals on one substrate": "an error of 0.44 eV, against a bar of 0.40 and 0.38 for predicting no change", "work of separation": "an error in a change of 1.04 J/m², against a bar of 0.45 and 0.54 for predicting no change"}}, "known_limit": "Against measurements of liquid metals on crystals with a gap, this method's works of separation did worse than predicting no change. They are those of ideal, clean faces, and can be many times the measured ones, above all on diamond, SiC and nitrides. Our DFT code often warns that a k-mesh, which is shifted off Γ, lacks the crystal's symmetry. For 107 bulk crystals with that warning, the HSE06 gaps were within 0.1 eV of VASP's. Its effect on the slabs is untested.", "warnings": ["r²SCAN often makes a magnetic metal's moments too large, as it may MnIr's.", "Nothing tests how far the two crystals would react in time, or whether this interface could be grown. Other faces, endings or oxygen contents can give very different values."], "caution": "Some of these results are doubtful; see the notes after them.", "substrate": {"formula": "CuBr", "space_group": "F-43m", "lattice_lengths_A": [5.624, 5.624, 5.624], "face": "(110)", "cells_in_the_ending": 1, "outer_planes_before_relaxing": "CuBr, CuBr at 2.0 Å", "on_the_relaxed_bare_face": "each element's outermost atom lies at a depth of 0.0 Å for Br and 1.3 Å for Cu", "hse06_gap_eV": 2.19, "r2scan_rvv10_gap_without_spin_orbit_coupling_eV": 0.88, "spin_orbit_coupling_included": true, "bare_ionisation_energy_eV": 5.9, "bare_electron_affinity_eV": 3.72}, "film": {"formula": "MnIr", "space_group": "P4/mmm", "lattice_lengths_A": [2.728, 2.728, 3.598], "face": "(110)", "cells_in_the_ending": 1, "outer_planes_before_relaxing": "MnIr, MnIr at 1.9 Å", "on_the_relaxed_bare_face": "each element's outermost atom lies at a depth of 0.0 Å for Mn and 0.1 Å for Ir", "note": "The lattice lengths are the unstrained crystal's, and the bare levels the strained film's.", "bare_work_function_eV": 4.81}, "fit": "3 cells of MnIr(110) on 2 of CuBr(110), with [1-10] along [1-10], in 44.7 Å² and 84 atoms; the film is strained by +4.2% and +3.1% in the plane and −4.0% along its normal", "values": {"electron_barrier_eV": 1.33, "hole_barrier_eV": 0.86, "work_of_separation_J_per_m2": 2.2, "shortest_distance_across_A": 2.52, "interface_dipole_eV": -0.23}, "standard_errors": {"electron_barrier_eV": 0.2, "hole_barrier_eV": 0.2, "interface_dipole_eV": 0.2}, "definitions": {"electron_barrier_eV": "The substrate's conduction edge less the Fermi level.", "hole_barrier_eV": "The Fermi level less the substrate's valence edge.", "work_of_separation_J_per_m2": "The energy to part the interface into two relaxed slabs, with the film still strained.", "shortest_distance_across_A": "The shortest distance between an atom of the substrate and one of the film.", "interface_dipole_eV": "How far joining raises the film's levels against the substrate's, from where a common vacuum level puts them.", "standard_errors": "Rough allowances for tied endings, a field in a slab, charge in r²SCAN's bands or a semimetal's gap on the k-mesh. They aren't statistical, and leave out the method's own error."}, "search": ["the learned potential PET-MAD, with D3's dispersion, relaxed 32 placings, and has a work of separation of 2.65 J/m² for this one", "CuBr ends, before relaxing and in one cell of its face, in CuBr, CuBr at 2.0 Å", "MnIr ends, before relaxing and in one cell of its face, in MnIr, MnIr at 1.9 Å", "MnIr's (110) is (100) on the fcc-like axes that are often used for it", "the potential has no spin, and was given V in place of Mn", "in the search, magnetic MnIr kept its bulk's structure throughout"], "other_endings": [], "bonding": "shortest distance across 2.52 Å (Ir–Cu, the film's atom first); contacts within 1.17 times their covalent radii and 0.7 Å of both atoms' shortest: Ir–Cu 17.9 per nm² at 2.52–2.72 Å, Mn–Cu 17.9 per nm² at 2.54–2.78 Å, Ir–Br 2.2 per nm² at 2.66 Å, Mn–Br 2.2 per nm² at 2.74 Å", "magnetism": ["bulk MnIr is antiferromagnetic, with 3.4 µB on Mn, which came lowest from 6 collinear starts in VASP's r²SCAN before it was relaxed, by 252 meV for each magnetic atom; longer and non-collinear orders weren't tried, and the real crystal's may differ", "in our DFT code's spheres, which differ from VASP's, its magnetic atoms nearest the interface have 3.8 µB on Mn, against 4.0 µB on Mn at the bare face; inside the slab they have 3.5 µB on Mn", "MnIr's cells are counted as magnetic ones, and its slab's moments needn't cancel", "with spins started as in the bulk, the joined cell has 1.7 µB, and its parts 0.4"], "moments_of_the_structures_atoms_bohr_magnetons": [0.0, 0.0, 0.0, 0.0, 0.0, 0.0, 0.0, 0.0, 0.0, 0.0, 0.0, 0.0, 0.0, 0.0, 0.0, 0.0, 0.0, 0.0, 0.0, 0.0, 0.05, 0.01, 0.05, 0.06, 0.0, 0.0, 0.0, 0.0, 0.0, 0.0, 0.0, 0.0, 0.0, 0.0, 0.0, 0.0, 0.0, 0.0, 0.0, 0.0, 0.0, 0.0, 0.01, 0.0, 0.07, 0.0, 0.07, 0.04, 0.18, -3.96, 3.58, 0.12, 0.08, -3.47, 3.51, -0.12, -0.04, -3.55, 3.85, 0.1, 0.18, -3.96, 3.58, 0.11, 0.07, -3.48, 3.57, -0.09, -0.02, -3.48, 3.76, 0.01, 0.18, -3.96, 3.58, 0.12, 0.08, -3.48, 3.57, -0.12, -0.03, -3.48, 3.77, 0.11], "structure": {"cell_A": [[3.976, 0.0, 0.0], [0.0, 11.247, 0.0], [0.0, 0.0, 46.08]], "symbols": "Cu Br Cu Br Cu Br Cu Br Cu Br Cu Br Cu Br Cu Br Cu Br Cu Br Cu Br Cu Br Cu Br Cu Br Cu Br Cu Br Cu Br Cu Br Cu Br Cu Br Cu Br Cu Br Cu Br Cu Br Ir Mn Mn Ir Ir Mn Mn Ir Ir Mn Mn Ir Ir Mn Mn Ir Ir Mn Mn Ir Ir Mn Mn Ir Ir Mn Mn Ir Ir Mn Mn Ir Ir Mn Mn Ir", "substrate_atoms": 48, "positions_from_the_learned_potential_A": [[2.01, 3.3, 7.77], [0.02, 3.85, 6.5], [0.02, 10.64, 8.55], [2.0, 1.0, 8.65], [1.99, 2.69, 10.33], [0.01, 4.04, 10.75], [0.0, 0.0, 12.58], [1.99, 1.41, 12.58], [1.99, 2.81, 14.57], [0.0, 4.22, 14.57], [0.0, 0.0, 16.56], [1.99, 1.41, 16.56], [1.99, 2.81, 18.55], [0.0, 4.22, 18.55], [0.0, 0.0, 20.53], [1.99, 1.41, 20.53], [1.99, 2.81, 22.52], [0.0, 4.22, 22.52], [0.05, 0.08, 24.53], [2.03, 1.39, 24.43], [2.98, 3.49, 28.55], [0.12, 4.19, 26.4], [2.99, 10.65, 28.55], [2.04, 1.44, 27.83], [2.01, 8.93, 7.77], [0.02, 9.47, 6.5], [0.02, 5.02, 8.55], [2.0, 6.63, 8.65], [1.99, 8.31, 10.33], [0.01, 9.66, 10.75], [0.0, 5.62, 12.58], [1.99, 7.03, 12.58], [1.99, 8.44, 14.57], [0.0, 9.84, 14.57], [0.0, 5.62, 16.56], [1.99, 7.03, 16.56], [1.99, 8.44, 18.55], [0.0, 9.84, 18.55], [0.0, 5.62, 20.53], [1.99, 7.03, 20.53], [1.99, 8.44, 22.52], [0.0, 9.84, 22.52], [3.91, 5.72, 24.53], [1.94, 7.03, 24.45], [0.95, 9.06, 28.52], [3.88, 9.76, 26.4], [0.92, 5.09, 28.53], [2.23, 7.06, 27.95], [2.94, 3.31, 39.58], [0.96, 1.44, 39.58], [2.94, 1.44, 37.72], [0.96, 3.31, 37.72], [2.94, 3.31, 35.87], [0.96, 1.44, 35.87], [2.94, 1.44, 34.02], [0.96, 3.31, 34.02], [2.94, 3.31, 32.17], [0.96, 1.44, 32.17], [2.94, 1.44, 30.32], [0.96, 3.31, 30.32], [2.94, 7.06, 39.58], [0.96, 5.19, 39.58], [2.94, 5.19, 37.72], [0.96, 7.06, 37.72], [2.94, 7.06, 35.87], [0.96, 5.19, 35.87], [2.94, 5.19, 34.02], [0.96, 7.06, 34.02], [2.94, 7.06, 32.17], [0.96, 5.19, 32.17], [2.94, 5.19, 30.32], [0.96, 7.06, 30.32], [2.94, 10.81, 39.58], [0.96, 8.94, 39.58], [2.94, 8.94, 37.72], [0.96, 10.81, 37.72], [2.94, 10.81, 35.87], [0.96, 8.94, 35.87], [2.94, 8.94, 34.02], [0.96, 10.81, 34.02], [2.94, 10.81, 32.17], [0.96, 8.94, 32.17], [2.94, 8.94, 30.32], [0.96, 10.81, 30.32]], "relaxed_positions_A": [[2.01, 3.3, 7.77], [0.02, 3.85, 6.5], [0.02, 10.64, 8.55], [2.0, 1.0, 8.65], [1.99, 2.69, 10.33], [0.01, 4.04, 10.75], [0.0, 0.0, 12.58], [1.99, 1.41, 12.58], [1.99, 2.81, 14.57], [0.0, 4.22, 14.57], [0.0, 0.0, 16.56], [1.99, 1.41, 16.56], [1.99, 2.81, 18.55], [0.0, 4.22, 18.55], [0.0, 0.0, 20.53], [1.99, 1.41, 20.53], [1.99, 2.81, 22.52], [0.0, 4.22, 22.52], [0.1, 0.08, 24.52], [2.07, 1.42, 24.45], [2.94, 3.42, 28.51], [0.09, 4.17, 26.38], [2.98, 10.7, 28.5], [1.69, 1.41, 27.89], [2.01, 8.93, 7.77], [0.02, 9.47, 6.5], [0.02, 5.02, 8.55], [2.0, 6.63, 8.65], [1.99, 8.31, 10.33], [0.01, 9.66, 10.75], [0.0, 5.62, 12.58], [1.99, 7.03, 12.58], [1.99, 8.44, 14.57], [0.0, 9.84, 14.57], [0.0, 5.62, 16.56], [1.99, 7.03, 16.56], [1.99, 8.44, 18.55], [0.0, 9.84, 18.55], [0.0, 5.62, 20.53], [1.99, 7.03, 20.53], [1.99, 8.44, 22.52], [0.0, 9.84, 22.52], [3.89, 5.71, 24.51], [1.91, 7.06, 24.48], [0.92, 9.04, 28.51], [3.87, 9.79, 26.38], [0.87, 5.09, 28.49], [2.28, 7.05, 27.99], [2.96, 3.31, 39.64], [0.97, 1.44, 39.64], [2.96, 1.44, 37.78], [0.97, 3.31, 37.78], [2.96, 3.31, 35.93], [0.97, 1.44, 35.93], [2.96, 1.44, 34.06], [0.97, 3.32, 34.06], [2.95, 3.29, 32.17], [0.96, 1.44, 32.18], [2.96, 1.44, 30.31], [0.96, 3.37, 30.34], [2.96, 7.06, 39.64], [0.97, 5.19, 39.64], [2.96, 5.19, 37.78], [0.97, 7.06, 37.78], [2.96, 7.06, 35.93], [0.97, 5.19, 35.93], [2.96, 5.19, 34.05], [0.98, 7.06, 34.04], [3.0, 7.06, 32.14], [0.98, 5.18, 32.17], [2.94, 5.18, 30.34], [0.97, 7.06, 30.3], [2.96, 10.81, 39.64], [0.97, 8.94, 39.64], [2.96, 8.94, 37.78], [0.97, 10.81, 37.78], [2.96, 10.81, 35.93], [0.97, 8.94, 35.93], [2.97, 8.94, 34.05], [0.97, 10.81, 34.06], [2.96, 10.84, 32.17], [0.98, 8.95, 32.17], [2.95, 8.94, 30.34], [0.97, 10.76, 30.34]], "largest_force_eV_per_A": 0.063}, "notes_on_the_results": {"warnings": ["The Fermi level has reached r²SCAN's own valence band, whose carriers hold it back, so the barriers are less sure. The edges are read just behind the relaxed atoms.", "The joined cell has rearranged, moving an atom of Cu in CuBr by 2.3 Å, and another search could end elsewhere.", "The crystals have begun to react or mix, and the values include that. These atoms have lost at least half of their shortest bonds to their own crystal, and are bonded to the other: 1 Cu of CuBr (from Br to Mn) and 1 Cu of CuBr (from Br to Ir).", "Alone, the slab of CuBr has rearranged, moving an atom of Cu by 1.2 Å. Its bare levels are that slab's, and the work is measured against it."]}, "run_times": ["structure search with the learned potential PET-MAD and D3 (84 atoms): 158 s on 16 vCPUs (AMD EPYC).", "r²SCAN+rVV10 potentials and edges of a bulk crystal in our DFT code (2 atoms): 6 s on 16 vCPUs (AMD EPYC).", "HSE06 band edges of a bulk crystal in our DFT code (2 atoms): 6 s on 16 vCPUs (AMD EPYC).", "r²SCAN+rVV10 relaxation of a slab in our DFT code, 3 runs (36 to 84 atoms): 28 to 872 s each on 16 vCPUs (AMD EPYC, Intel Xeon).", "r²SCAN+rVV10 single point of a slab in our DFT code (84 atoms): 543 s on 60 vCPUs (Intel Xeon).", "r²SCAN+rVV10 single point of a slab in our DFT code, 2 runs (36 to 48 atoms): 65 to 82 s each on 16 vCPUs (Intel Xeon)."]}